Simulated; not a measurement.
{"formula": "Mn6AlGe", "space_group": "Pm-3", "property": "plasma frequency and Fermi velocity", "method": {"name": "r²SCAN", "program": "The DFT code and BoltzTraP2 26.3.1", "known_error": "In our tests on 28 metals, its plasma frequencies missed the measured ones by 13% in the median and were mostly too high, most of all in the magnets Fe and FeSn, at 1.7 and 2.6 times the measured."}, "notes": ["BoltzTraP2 interpolated the bands from 464 irreducible k-points. The sums over the Fermi surface are at 300 K, without spin–orbit coupling. The plasma frequency is Drude's, unscreened. All electrons are taken to have one mean free path λ, which isn't calculated. Correlations that make electrons heavier are left out.", "These are the figures of the magnetic order that is given, and can change much with that order.", "The remaining notes are on the crystal's structure and ground state.", "r²SCAN can give a metal moments that are too large, or that the real one lacks, and can choose the wrong order.", "r²SCAN's large moments on Mn made several metals' volumes over 5% too large in our tests."], "caution": "The crystal's structure or ground state is in some doubt; see the notes after the results.", "structure": {"cell": {"a": 4.842}, "sites": [["Mn", "6f", 0.2583, 0, 0.5], ["Al", "1a", 0, 0, 0], ["Ge", "1b", 0.5, 0.5, 0.5]], "relaxed_in": "r²SCAN", "starting_structure": "a guess, made by putting other elements into another crystal's structure, and relaxing or resizing it with learned potentials"}, "values": {"plasma_frequency_eV": 2.14, "rms_fermi_velocity_1e5_m_per_s": 2.2, "resistivity_times_mean_free_path_1e-16_ohm_m2": 25.5}, "ground_state": {"method": "r²SCAN", "program": "dft", "energy_above_hull_meV_per_atom": 74, "magnetic_order": "antiferromagnetic"}, "notes_on_the_results": {"notes": ["On their own k-mesh, these sums have 0.51 states per eV and atom at the Fermi level.", "The remaining notes are on the crystal's structure and ground state.", "Another structure of this formula, one built by analogy with a form of Ni₆AlGe, in space group P4/mmm, lies 41 meV per atom below the crystal.", "In its magnetic order, a distortion strains the crystal by up to 0.6% and shifts atoms by up to 0.02 Å, which is averaged out in the structure that is given."]}, "run_times": {"this_property": ["r²SCAN single point with band energies, 6 runs (16 atoms, 432 k-points, spin-polarised): from 24 s (bands at 60 k-points) to 68 s (bands at 320 k-points) on 16 vCPUs (AMD EPYC), summing to 5.0 min.", "BoltzTraP2, band interpolation and Boltzmann transport, 3 runs (16 atoms, 16 bands): from 6 s (172 irreducible k-points) to 10 s (464 irreducible k-points) on 4 vCPUs (AMD EPYC), summing to 23 s.", "Together these used 82 vCPU-minutes."]}}